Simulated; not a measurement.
{"series": "On the (110) face of a rutile dioxide, SiBr₄ converts the oxide: a metal atom leaves with Br ligands, and the rest of the reagent stays", "what_changes": "the compound", "about": "These values are gathered from the members' own records, and the series may have further members that aren't given here. A pair of members is compared in the methods that have both. The methods disagree on it if two put it in opposite orders, each by more than any stated margin, and it's otherwise too close to tell if one is within that margin. Signs are counted likewise. A percentage is null where the mean size is within the margin. Agreement between methods doesn't show that they're right.", "quantities": [{"quantity": "the energy of the conversion, in eV", "methods_and_checks": ["A model of a step in thermal atomic layer etching. Materials and reagents are varied systematically, so this pair needn't be a known or workable etch. Each value is the energy of its equation's right side less the left, so a large positive one is a very unfavourable step. What isn't in square brackets is a gas. Each gas is the one written molecule, though some would condense or form dimers, as those of Al and Ga do strongly. A conversion counts from the free reagent and the bare surface, so it includes the binding of all that stays. The merely adsorbed reagent may lie far lower, so a negative value doesn't show that the oxide is etched. Plane-wave PAW DFT, with no zero-point terms. Learned potentials proposed the structures, r²SCAN+rVV10 converged them, and any other method is a single point on those. RPBE has no dispersion term, so can put a state that dispersion binds, as it does a large adsorbed molecule, far too high. This sort of step hasn't been checked against measurements on surfaces. With two or more ligands on the atom, one search alone can miss a far lower form. "], "members": [{"member": "SnO₂", "note": "[surface] + SiBr₄ → [converted surface] + SnBr₄. Its own record lists a doubt.", "r²SCAN+rVV10": -1.31, "HSE06-D3(BJ)": -1.22, "rev-vdW-DF2": -1.75, "RPBE": -1.92, "ωB97M-V": -1.31}, {"member": "TiO₂", "note": "[surface] + SiBr₄ → [converted surface] + TiBr₄. Its own record lists a doubt.", "r²SCAN+rVV10": -0.48, "HSE06-D3(BJ)": -0.15, "rev-vdW-DF2": -0.55, "RPBE": -0.57, "ωB97M-V": -0.25}], "agreement": {"margin": 0.03, "all methods but RPBE": {"on_each_member's_sign": {"agree": 2, "disagree": 0}, "on_each_pair's_order": {"agree": 1, "disagree": 0}}, "all methods": {"on_each_member's_sign": {"agree": 2, "disagree": 0}, "on_each_pair's_order": {"agree": 1, "disagree": 0}}, "HSE06-D3(BJ) against r²SCAN+rVV10": {"on_each_member's_sign": {"agree": 2, "disagree": 0}, "on_each_pair's_order": {"agree": 1, "disagree": 0}, "mean_difference": 0.21, "mean_absolute_difference_as_percent_of_the_mean_size": 23.5, "mean_absolute_difference_in_changes_between_members_as_percent_of_their_mean_size": 28.9}, "rev-vdW-DF2 against r²SCAN+rVV10": {"on_each_member's_sign": {"agree": 2, "disagree": 0}, "on_each_pair's_order": {"agree": 1, "disagree": 0}, "mean_difference": -0.255, "mean_absolute_difference_as_percent_of_the_mean_size": 28.5, "mean_absolute_difference_in_changes_between_members_as_percent_of_their_mean_size": 44.6}, "ωB97M-V against r²SCAN+rVV10": {"on_each_member's_sign": {"agree": 2, "disagree": 0}, "on_each_pair's_order": {"agree": 1, "disagree": 0}, "mean_difference": 0.115, "mean_absolute_difference_as_percent_of_the_mean_size": 12.8, "mean_absolute_difference_in_changes_between_members_as_percent_of_their_mean_size": 27.7}, "RPBE against r²SCAN+rVV10": {"on_each_member's_sign": {"agree": 2, "disagree": 0}, "on_each_pair's_order": {"agree": 1, "disagree": 0}, "mean_difference": -0.35, "mean_absolute_difference_as_percent_of_the_mean_size": 39.1, "mean_absolute_difference_in_changes_between_members_as_percent_of_their_mean_size": 62.7}}}]}